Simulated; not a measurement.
{"property": "binding of a point defect to a dislocation", "host": "Cu", "host_structure": "fcc", "dislocation": "1/2⟨110⟩ 60° dislocation", "burgers_vector": "1/2⟨110⟩, 2.52 Å long", "line": "⟨110⟩", "glide_plane": "{111}", "defect": "interstitial Cu", "series": ["Interstitials at the 1/2⟨110⟩ 60° dislocation in Cu, by defect", "Interstitial Cu at the dislocations of Cu, by dislocation", "Interstitial Cu at the 1/2⟨110⟩ 60° dislocation in fcc elements, by host"], "definition": "The defect's energy in the perfect crystal less that at its best place found at the core, each over the same cell without it, so that a positive value means attraction. The defect is defined by the atoms added and removed, and may take any shape.", "cell": "A periodic cell of 630 atoms, 7.6 Å long along the line, has two straight dislocations of opposite sign. Each lies 22 Å from the nearest other, and the cell was strained to cancel its mean normal stresses across the line, which leaves shear stresses of up to 0.9 GPa. Like dislocations repeat every 38 Å on a glide plane, which makes a split or spread core narrower than a lone one. One dislocation takes the defect.", "method": "Plane-wave PAW DFT in our DFT code, at 0 K, with no vibrations or spin–orbit coupling. Every run has a cutoff of 330 eV (the middle of its fade, and below the program's default for many elements), with our DFT code's larger frozen core for Cu, and Gaussian smearing of 0.25 eV. PBEsol relaxed the structures, at its own lattice. The values in r²SCAN and RPBE are single points on those, scaled to each one's own volume. Each supercell's energy follows our DFT code's search for lower electronic states, magnetic ones included. The reference is a perfect supercell of 243 atoms with the same length along the line. Forces are under 0.02 eV/Å, with the atoms over 10 Å across the line from the defect held, on a 1×1×2 k-mesh that is shifted by a quarter step. Half-shifted meshes of 2×3×8 and 3×3×8 in the two cells, run from the same moments with no new search, change PBEsol's binding by -0.03 eV, which is added to each method's value. They also decide between places within 0.08 eV.", "search": "At the core the learned potential PET-MAD made 80 relaxations, from unlike hollows and other places and from random leaps. DFT relaxed 4 structures: the lowest of those. The perfect crystal was searched likewise, with 4 in DFT.", "known_errors": "This kind of calculation narrowly missed its check against measurements. r²SCAN gave 9 of 13 bindings within a factor of 1.5 (median error 18%), while H in Al, N in Fe, O in Ta and Ag in Al were 36 to 70% too weak. Differences between like cases had 13 of 16 signs right, but a median error of 53%, where 50% was allowed. That covers only the hosts Al, Fe, Ni, Cu, Ag, Ta and W. In a test with embedded-atom potentials, this cell bound a vacancy 15% more strongly in Al and 26% more strongly in Cu than a cell over twice as wide. In 5 DFT repeats, a line at least half as long again changed the binding by 0.015 eV (3%) on average. In 11 random cases, a search twice as wide and from another seed changed none by over 0.03 eV (3%). On nine bindings in Al, Cu, Mo and W, eight of them in smaller cells, r²SCAN in VASP differed by 0.012 eV (2%) on average, and by at most 0.035 eV (9%). On 27 in Al, Nb and Ta it differed by 0.029 eV (4%) on average, and most for Fe, whose moments differed too: by 0.12 eV (14%) in Ta, and by 0.23 eV in Nb, where our DFT code found no binding. In 58 tests of r²SCAN, PBEsol and RPBE on small cells, these settings gave forces within 0.5% of those at 600 eV with the default cores.", "doubts": ["Some of these results are doubtful; see the notes after them."], "binding_energy_eV": {"PBEsol": 1.96, "r²SCAN": 1.95, "RPBE": 1.67}, "agreement": "All find attraction. They span 0.29 eV, or 16% of their mean size.", "by_place": {"about": "PBEsol's binding at each unlike place that it relaxed, on the relaxations' mesh, plus the finer meshes' change of the best place's binding. So the other rows can be 0.1 eV off.", "columns": ["x from the core's middle (Å)", "y", "the clean site's volume (% over the crystal's)", "nearest atoms", "binding (eV)"], "rows": [[0.4, 1.2, 2.0, "a central Cu with 10 Cu at 2.23–2.78 Å", 1.96], [-2.7, 1.2, 3.6, "a central Cu with 9 Cu at 2.17–2.71 Å", 1.87]]}, "structures_in_PBEsol": {"about": "Of the main states. Atoms are given in Å from the middle of the defect, with z along the line, and at the core y normal to {111}. The crystal's nearest neighbours are 2.52 Å apart. An interstitial's clean site is the six nearest atoms of the clean cell.", "clean_core": {"atoms_unlike_the_crystal's_by_common_neighbour_analysis_in_2.52_ang_of_line": {"hcp": 6, "other": 5}}, "at_the_core": {"ang_from_the_core's_middle": 1.2, "side": "away from the extra half-plane (stretched)", "clean_site's_Voronoi_volume_percent_over_the_crystal's": 2.0, "nearest_atoms": "a central Cu with 10 Cu at 2.23–2.78 Å", "host_atoms_that_moved_over_0.3_bonds": 3, "moment_added_to_the_cell_muB": 0.0, "atoms": ["Cu -0.28 -0.01 0.07", "Cu 1.72 0.03 1.05", "Cu 1.35 0.09 -1.70", "Cu 0.25 2.15 -0.71", "Cu 0.38 -2.07 -1.19", "Cu -2.13 -0.03 -1.20", "Cu 0.39 -2.01 1.36", "Cu -1.98 0.00 1.63", "Cu 0.11 1.86 1.84", "Cu -1.67 -2.07 0.14", "Cu -2.14 2.04 0.33", "Cu 2.48 -2.01 -0.07", "Cu 2.55 2.19 0.63", "Cu -1.66 -2.09 -2.39", "Cu 3.60 0.13 -0.45", "Cu 1.29 0.06 3.40", "Cu -2.17 2.12 -2.20", "Cu -1.23 0.05 -3.54"]}, "in_the_perfect_crystal": {"nearest_atoms": "14 Cu at 1.05–2.82 Å from the defect's middle", "host_atoms_that_moved_over_0.3_bonds": 1, "moment_added_to_the_cell_muB": 0.0, "atoms": ["Cu -0.85 0.61 0.01", "Cu 0.85 -0.61 -0.01", "Cu 0.00 0.00 2.40", "Cu 0.00 0.00 -2.40", "Cu 1.40 1.98 0.00", "Cu -1.40 -1.98 0.00", "Cu -2.42 -0.07 -1.41", "Cu 2.42 0.07 1.41", "Cu -0.74 2.31 -1.41", "Cu 0.74 -2.31 1.41", "Cu -2.43 -0.08 1.42", "Cu 2.43 0.08 -1.42", "Cu -0.74 2.32 1.42", "Cu 0.74 -2.32 -1.42", "Cu -2.89 2.04 0.00", "Cu 2.89 -2.04 0.00", "Cu 1.47 2.08 2.52", "Cu -1.47 -2.08 -2.52", "Cu -1.47 -2.08 2.53", "Cu 1.47 2.08 -2.53"]}}, "notes_on_the_results": {"doubts": ["A self-interstitial's strain reaches much farther than those of the solutes on which the cells were tested. A dislocation with an edge component can absorb it as a step of climb, so the value is for one in each cell's length of line."]}, "run_times": ["PBEsol relaxation of the host alone in the dipole's cell, with a search for lower electronic states, in our DFT code (630 atoms): 127 s on one H100.", "a search of a defect's sites and shapes, with the learned potential PET-MAD, 2 runs (243 to 630 atoms): 450 to 636 s each on 16 vCPUs (AMD EPYC).", "PBEsol relaxation of the defect in the dipole's cell, with a search for lower electronic states, in our DFT code, 4 runs (631 atoms): 119 to 127 s each on one H100.", "PBEsol single point of the host alone in the dipole's cell, on a finer mesh, in our DFT code (630 atoms): 132 s on one H100.", "PBEsol single point of the defect in the dipole's cell, on a finer mesh, in our DFT code (631 atoms): 272 s on one H100.", "r²SCAN single point of the defect in the dipole's cell, with a search for lower electronic states, in our DFT code (631 atoms): 183 s on one H100.", "r²SCAN single point of the host alone in the dipole's cell, with a search for lower electronic states, in our DFT code (630 atoms): 168 s on one H200.", "RPBE single point of the defect in the dipole's cell, with a search for lower electronic states, in our DFT code (631 atoms): 110 s on one H100.", "RPBE single point of the host alone in the dipole's cell, with a search for lower electronic states, in our DFT code (630 atoms): 108 s on one H200.", "PBEsol relaxation of the host alone in the perfect supercell, with a search for lower electronic states, in our DFT code (243 atoms): 452 s on 16 vCPUs (AMD EPYC).", "PBEsol relaxation of the defect in the perfect supercell, with a search for lower electronic states, in our DFT code, 4 runs (244 atoms): 21 to 22 s each on one H100.", "PBEsol single point of the host alone in the perfect supercell, on a finer mesh, in our DFT code (243 atoms): 25 s on one H100.", "PBEsol single point of the defect in the perfect supercell, on a finer mesh, in our DFT code, 2 runs (244 atoms): 22 s each on one H100.", "r²SCAN single point of the defect in the perfect supercell, with a search for lower electronic states, in our DFT code (244 atoms): 28 s on one H100.", "r²SCAN single point of the host alone in the perfect supercell, with a search for lower electronic states, in our DFT code (243 atoms): 711 s on 16 vCPUs (AMD EPYC).", "RPBE single point of the defect in the perfect supercell, with a search for lower electronic states, in our DFT code (244 atoms): 19 s on one H100.", "RPBE single point of the host alone in the perfect supercell, with a search for lower electronic states, in our DFT code (243 atoms): 420 s on 16 vCPUs (AMD EPYC)."]}